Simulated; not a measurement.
{"reaction": "WOCl4 + CO → WCl4 + CO2", "what": "Abstraction in the gas: CO takes O from W.", "about": "One reaction of two uncharged molecules in the gas. The first is a precursor for atomic layer or chemical vapour deposition, a fragment of one or the product of its earlier exchanges, and the other a co-reactant, etchant, by-product or radical that it may meet. Such reactions run where doses overlap, and are only analogues of those on a surface. The reaction was listed by rule, so the same pair may react faster in another way, and its molecules may never have been made. Each is taken as a monomer, though some, such as BH3 and many of Al's, dimerise. Formulas show which atoms are joined, and no multiple bonds.", "method": {"program": "PySCF 2.15.1, in Gaussian basis sets with density fitting. Elements beyond Kr have scalar-relativistic core potentials, and lighter ones no relativity.", "search": "The learned potential OrbMol-v2 searched each molecule's shapes, conformers and spins. It sought the path from random guesses with the bonds half made, and by drawing the free molecules together, and followed each saddle down on both sides. Isomers of one complex are taken to interconvert freely.", "structures": "The lowest few forms of each molecule and the lowest path's saddles were relaxed in ωB97X-D3(BJ), in def2-TZVP with def2-SVP on C and H. So were that path's intermediates, and the reactants' complex and the deepest one where the potential binds them by over 34 kJ/mol, in one whole spin. That functional also gave the harmonic vibrations (by finite differences), the dipoles, the Mayer bond orders and the Hirshfeld charges, whose free atoms are spherical, spin-restricted Hartree–Fock ones.", "energies": "Single points on those structures in def2-TZVPD, with no counterpoise correction. ωB97M-V is the main method, and each molecule has the spin that is lowest in it. Open shells are unrestricted, and so is a singlet saddle, pair's complex or molecule with a partly filled d shell, where ωB97X-D3(BJ) finds that lower. Those states were tested for stability only in that functional, from which the others start. The d⁰ molecules of Cr, Ru and Os were tested too, unless a doubt says otherwise, but are taken as open shells only where all four functionals prefer that by 8 kJ/mol or more, since exact exchange favours it. Other singlet molecules are restricted and untested. r²SCAN has no exact exchange, and usually puts barriers too low. Spin–orbit coupling is left out, but for the levels of free O, OH and halogen atoms, which are from separate first-order PBE0 runs in our DFT code.", "CCSD(T)": "On restricted Hartree–Fock orbitals with a frozen core, in def2-TZVPP, plus MP2's change on going to def2-QZVPP. It isn't extrapolated to a complete basis. Transition metals' outer s and p shells, and the d shells of Ga to Br and In to I, are correlated in these valence bases with no counterpoise correction, which overbinds their saddles and complexes (by up to 26 kJ/mol, or 39%, in a few tests in MP2).", "thermal_terms": "Ideal gases at 1 bar, of rigid rotors with unscaled harmonic vibrations, each in one conformer. The entropy of modes under about 100 cm⁻¹ is damped by Grimme's formula. All the methods share these terms.", "rates": "Transition-state theory from the free reactants over each saddle, with Eckart's tunnelling. That is in series with their meeting, as hard spheres 5 Å across, and with the products' parting, by detailed balance with such a meeting (or for a single product, with its falling apart at kT/h). They're forward rates, in the limit of high pressure, with any complex in a steady state. An error of 10 kJ/mol changes one eightfold at 300 °C. The shared entropies' error can be tenfold too, and isn't in the spread."}, "known_errors": ["Against measurements on small molecules, ωB97M-V missed three of our five marks. Its reaction enthalpies are off by 7 kJ/mol on average (8%) in 27 cases with no transition metal, which passed, and by 20 (24%) in 14 with one, which missed. Its 16 rates of abstraction are off threefold on average, which passed. Its 12 other rates are off twentyfold, and their changes between like cases by 106%, which missed. The worst are its only two of transition metals: Ti(NMe2)4 with NH3 is ten million times too slow, for no known reason, and Fe(CO)4 with H2, which changes spin, 20,000 times too fast. Its 20 activation energies are off by 7 kJ/mol (42%), which missed. In that order CCSD(T), which lacks that Ti case, is off by 6%, 16%, elevenfold, eightfold and 21%. Four more cases have no calculated rate. Nearly all the rates are of silanes and germanes, and none is of Mo, W, Ru, Rh or Ir, nor of an exchange between centres, a silylation, an addition to an oxo or a transfer of O.", "In 47 random cases with a rate, most of them small, a separate search from other random starts gave one over ten times higher in 1 (2%), by 300,000 times, and over ten times lower in 2.", "DFT refines only the potential's lowest saddle for a stage, unless that fails. "], "molecules": {"WOCl4": {"spin": "singlet", "reacting_bonds": ["W–O 1.66 Å, order 2.21"], "charges_e": ["W +0.69"], "dipole_D": 0.46, "symmetry_number": 4}, "CO": {"spin": "singlet", "dipole_D": 0.09, "symmetry_number": 1}, "WCl4": {"spin": "triplet", "other_spins_over_it_kJ_mol": {"singlet, as one determinant that mixes spins (⟨S²⟩ is 1.00 in ωB97M-V), so the pure spin's gap can be twice this": {"ωB97M-V": 31.2, "PW6B95-D3(BJ)": 30.3, "PBE0-D3(BJ)": 33.1, "r²SCAN-D4": 39.4}}, "charges_e": ["W +0.48"], "dipole_D": 0.0, "symmetry_number": 12}, "CO2": {"spin": "singlet", "reacting_bonds": ["C–O 1.16 Å, order 2.11"], "charges_e": ["C +0.35"], "dipole_D": 0.0, "symmetry_number": 2}}, "reaction_enthalpy_at_298_K_kJ_mol": {"ωB97M-V": 21.6, "PW6B95-D3(BJ)": 17.5, "PBE0-D3(BJ)": 0.8, "r²SCAN-D4": 29.7, "CCSD(T)": 72.6, "range": "71.8 kJ/mol, 252% of their mean size", "signs": "too near zero to tell"}, "of_which_zero_point_kJ_mol": 6.2, "reaction_entropy_at_298_K_J_mol_K": 12.1, "ωB97M-V_reaction_free_energy_at_1_bar_kJ_mol": {"100 °C": 17.8, "200 °C": 17.7, "300 °C": 18.0, "400 °C": 18.5}, "paths": [{"whole_spin": "singlet", "tries": 216, "path": "The lowest found. A lower one may exist.", "stages": [{"saddle_between": "the reactants' complex and the products' complex, by descents in DFT", "imaginary_mode_cm-1": "523i", "enthalpy_over_the_free_reactants_at_298_K_kJ_mol": {"ωB97M-V": 166.5, "PW6B95-D3(BJ)": 145.9, "PBE0-D3(BJ)": 128.8, "r²SCAN-D4": 123.7, "CCSD(T)": 170.3, "range": "46.6 kJ/mol, 32% of their mean size", "signs": "agree"}, "of_which_zero_point_kJ_mol": 6.1, "entropy_at_298_K_J_mol_K": -151.6, "parting": ["W–O 1.82 Å, order 1.46"], "forming": ["C–O 1.62 Å, order 0.48"], "other_bonds_between_the_two": ["W–C 2.04 Å, order 0.83"], "charge_on_the_first_reactants_atoms_e": -0.03, "structure_Å": "W 0.00 0.00 0.00; Cl 0.59 -1.09 1.94; Cl -1.04 1.42 1.44; Cl 0.41 1.81 -1.32; Cl 2.03 -0.70 -0.83; O -1.52 -0.50 -0.87; C -0.65 -1.84 -0.60; O -0.96 -2.90 -0.91"}]}, {"whole_spin": "triplet", "tries": 280, "path": "The lowest that one search found. A lower one may exist.", "another_search": "Those tries were in two searches, of which the other gave a path that DFT didn't confirm whole.", "stages": [{"saddle_between": "the reactants' complex and the products' complex, by descents in DFT", "imaginary_mode_cm-1": "151i", "enthalpy_over_the_free_reactants_at_298_K_kJ_mol": {"ωB97M-V": 319.4, "PW6B95-D3(BJ)": 313.2, "PBE0-D3(BJ)": 307.6, "r²SCAN-D4": 312.1, "CCSD(T)": 352.0, "range": "44.4 kJ/mol, 14% of their mean size", "signs": "agree"}, "of_which_zero_point_kJ_mol": -1.2, "entropy_at_298_K_J_mol_K": -109.1, "parting": ["W–O 1.93 Å, order 1.06"], "forming": ["C–O 2.17 Å, order 0.19"], "charge_on_the_first_reactants_atoms_e": -0.08, "spin_on_them": 1.83, "structure_Å": "W 0.00 0.00 0.00; Cl 1.09 -0.38 1.92; Cl 1.15 -0.05 -1.91; Cl -2.14 0.63 0.10; Cl -0.60 -2.22 -0.25; O 0.66 1.75 0.48; C -0.05 3.03 -1.13; O 0.15 4.13 -1.20"}]}], "rates": {"whole_spin": "singlet", "°C": [100, 200, 300, 400], "log10_rate_constant_cm3_per_molecule_and_s": {"ωB97M-V": [-37.6, -32.5, -29.2, -26.8], "PW6B95-D3(BJ)": [-34.7, -30.2, -27.3, -25.2], "PBE0-D3(BJ)": [-32.3, -28.4, -25.7, -23.9], "r²SCAN-D4": [-31.6, -27.8, -25.3, -23.5], "CCSD(T)": [-38.1, -32.9, -29.5, -27.1], "range": [6.5, 5.1, 4.2, 3.6]}, "ωB97M-V_log10_chance_per_collision": [-28.2, -23.2, -19.9, -17.6], "ωB97M-V_limited_at_300_°C_by": "a saddle", "ωB97M-V_tunnelling_factor_at_the_highest_saddle": [1.2, 1.1, 1.1, 1.1]}, "doubts": ["An open 5d shell has strong spin–orbit coupling, which is left out, and can move these energies by tens of kJ/mol.", "Some of these results are doubtful; see the notes after them."], "notes_on_the_results": {"doubts": ["On the potential the singlet saddle's descent towards the products stops in a strained form, about 42 kJ/mol over them. The way between the two wasn't sought, so the barrier may be higher.", "The rate is the singlet path's, which the products in their lowest spins can reach only by a change of spin. That crossing wasn't calculated, and can make it far slower, unless they can first form in that spin at little cost.", "Only one of the two searches found the lowest saddle, and it found no other near it. So this pair's saddles are easily missed, and a far lower one may exist."]}, "run_times": ["search over shapes, conformers and spins, with the learned potential OrbMol-v2, 4 runs (2 to 6 atoms): 15 to 20 s each on 4 vCPUs (AMD EPYC).", "ωB97X-D3(BJ) relaxations and vibrations, and single points in four functionals, in PySCF (6 atoms): 356 s on 8 vCPUs (AMD EPYC).", "ωB97X-D3(BJ) relaxations and vibrations, and single points in four functionals, in PySCF, 2 runs (2 to 3 atoms): 20 to 24 s each on 4 vCPUs (AMD EPYC).", "ωB97X-D3(BJ) relaxations and vibrations, and single points in four functionals, in PySCF (5 atoms): 1,690 s on 16 vCPUs (AMD EPYC).", "search for a reaction's path, with the learned potential OrbMol-v2, 4 runs (8 atoms): 185 to 364 s each on 16 vCPUs (AMD EPYC, Intel Xeon).", "ωB97X-D3(BJ) saddle search and vibrations, and single points in four functionals, in PySCF, 4 runs (8 atoms): 1,993 to 7,661 s each on 8 vCPUs (AMD EPYC, Intel Xeon).", "CCSD(T) in a triple-zeta basis, and MP2 in that and a quadruple-zeta one, in PySCF, 2 runs (5 to 8 atoms): 1,696 to 1,869 s each on 16 vCPUs (AMD EPYC).", "CCSD(T) in a triple-zeta basis, and MP2 in that and a quadruple-zeta one, in PySCF (8 atoms): 8,581 s on 32 vCPUs (AMD EPYC).", "CCSD(T) in a triple-zeta basis, and MP2 in that and a quadruple-zeta one, in PySCF (6 atoms): 892 s on 8 vCPUs (AMD EPYC).", "CCSD(T) in a triple-zeta basis, and MP2 in that and a quadruple-zeta one, in PySCF, 2 runs (2 to 3 atoms): 6 to 12 s each on 4 vCPUs (AMD EPYC)."]}